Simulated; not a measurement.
{"material": "R-3m RbSmS₂(0001) on R-3m Bi₂GeTe₄(0001)", "family": "junctions of semiconductors and insulators", "design": {"substrate": "Bi2GeTe4", "film": "RbSmS2", "fit": 1}, "method": "One abrupt interface between two stoichiometric slabs in vacuum, at 0 K, with the film strained to the substrate. Indices are on the axes of each space group's standard setting. Each crystal was relaxed beforehand in r²SCAN+rVV10 in VASP. The learned potential PET-MAD ranked its faces and endings, and with D3 chose the arrangement, and but for magnetic metals and some other magnets set the film's thinning and inner displacements and each slab's far face, which DFT holds as they are. r²SCAN+rVV10 in our DFT code (PAW, 480 eV, dipole correction) relaxed up to 6 Å on each side of the interface, and the same atoms of each slab alone, for up to three pairs of endings. The values are those of the pair with the highest work of separation less the cost of its two cuts, which is the potential's less what the bare slabs gain in DFT. Band edges are those of the unstrained bulk crystals in HSE06, plus any spin–orbit shift, lined up by the atoms' potentials in each slab's middle, and followed to the interface along any field there. The spin–orbit shifts of Bi₂GeTe₄ are HSE06's own, on that build. They're how far the whole zone's edges move, against the mean potential, when the coupling is turned on. The spin–orbit shifts of RbSmS₂ are from r²SCAN in VASP.", "check_against_measurements": {"summary": "The valence offsets were compared with published measurements on 103 pairs, whatever face was measured, and the conduction offsets on 40, many of them derived from measured gaps. They were 0.91 and 0.93 eV off (root mean square). Half of the valence offsets were within 0.38 eV, but 19 missed by over 1 eV, and the worst by 3.9 eV. Sorted afterwards, those with a face that is said to be made neutral by a partly filled plane, or with a warning of a field, did no better than predicting no change, and those with a gap of over 6 eV were about 1.2 eV off. The work and the dipole are unchecked. About a fifth of the library was added after this comparison: most of its magnets, ordered alloys and semimetals, every crystal of over 24 atoms, and those with Pr, Nd or a noble gas.", "properties": {"valence offset": {"bar": "missed, with a mean error in a change of 0.92 eV, against a bar of 0.35 and 1.76 for predicting no change", "least_change_taken_as_resolved": "0.95 eV"}, "conduction offset": {"bar": "missed, with a mean error in a change of 0.70 eV, against a bar of 0.35 and 1.42 for predicting no change", "least_change_taken_as_resolved": "0.95 eV"}}}, "known_limit": "Where our DFT code holds a lanthanide's 4f shell in the core, it uses pslibrary's PAW files with an added f projector. That projector was set by agreement with VASP, so a repeat in VASP isn't wholly independent. Our DFT code often warns that a k-mesh, which is shifted off Γ, lacks the crystal's symmetry. For 107 bulk crystals with that warning, the HSE06 gaps were within 0.1 eV of VASP's. Its effect on the slabs is untested.", "warnings": ["The 4f electrons of Sm are held in the core, as for a trivalent atom, by pslibrary's PAW files with an added f projector that was set by agreement with VASP.", "Nothing tests how far the two crystals would react in time, or whether this interface could be grown. Other faces, endings or oxygen contents can give very different values."], "caution": "Some of these results are doubtful; see the notes after them.", "substrate": {"formula": "Bi2GeTe4", "space_group": "R-3m", "lattice_lengths_A": [4.333, 4.333, 42.277], "face": "(0001)", "cells_in_the_ending": 1, "outer_planes_before_relaxing": "Te, Bi at 1.7 Å", "on_the_relaxed_bare_face": "each element's outermost atom lies at a depth of 0.0 Å for Te, 1.7 Å for Bi and 5.5 Å for Ge", "hse06_gap_eV": 0.11, "r2scan_rvv10_gap_without_spin_orbit_coupling_eV": 0.88, "spin_orbit_coupling_included": true, "bare_ionisation_energy_eV": 5.15, "bare_electron_affinity_eV": 5.04}, "film": {"formula": "RbSmS2", "space_group": "R-3m", "lattice_lengths_A": [4.138, 4.138, 22.897], "face": "(0001)", "cells_in_the_ending": 2, "outer_planes_before_relaxing": "Rb, S₂ at 2.3 Å", "on_the_relaxed_bare_face": "each element's outermost atom lies at a depth of 0.0 Å for Rb, 1.9 Å for S and 3.3 Å for Sm", "note": "The lattice lengths are the unstrained crystal's, and the bare levels the strained film's.", "hse06_gap_eV": 3.09, "r2scan_rvv10_gap_without_spin_orbit_coupling_eV": 2.55, "spin_orbit_coupling_included": true, "bare_ionisation_energy_eV": 2.74, "bare_electron_affinity_eV": -0.35}, "fit": "2 cells of RbSmS₂(0001) on 2 of Bi₂GeTe₄(0001), with [11-20] along [1-210], in 32.5 Å² and 52 atoms; the film is strained by +4.7% and +4.7% in the plane and −2.7% along its normal", "values": {"valence_offset_eV": null, "conduction_offset_eV": null, "work_of_separation_J_per_m2": 0.22, "shortest_distance_across_A": 3.81, "interface_dipole_eV": null, "alignment": null}, "standard_errors": {}, "definitions": {"valence_offset_eV": "The film's valence edge less the substrate's.", "conduction_offset_eV": "The film's conduction edge less the substrate's.", "work_of_separation_J_per_m2": "The energy to part the interface into two relaxed slabs, with the film still strained.", "shortest_distance_across_A": "The shortest distance between an atom of the substrate and one of the film.", "interface_dipole_eV": "How far joining raises the film's levels against the substrate's, from where a common vacuum level puts them."}, "search": ["the learned potential PET-MAD, with D3's dispersion, relaxed 32 placings, and has a work of separation of 0.42 J/m² for this one", "Bi₂GeTe₄ ends, before relaxing and in one cell of its face, in Te, Bi at 1.7 Å", "RbSmS₂(0001) is made neutral by a partly filled outer plane, and ends, before relaxing and in 2 cells of its face, in Rb, S₂ at 2.3 Å", "the potential has no spin, and was given Y in place of Sm"], "other_endings": [], "bonding": "shortest distance across 3.81 Å (Rb–Te, the film's atom first); contacts within 1.17 times their covalent radii and 0.7 Å of both atoms' shortest: Rb–Te 9.2 per nm² at 3.81–3.89 Å", "structure": {"cell_A": [[4.333, 0.0, 0.0], [0.0, 7.504, 0.0], [0.0, 0.0, 64.0]], "symbols": "Te Bi Te Ge Te Bi Te Te Bi Te Ge Te Bi Te Te Bi Te Ge Te Bi Te Te Bi Te Ge Te Bi Te Rb S S Sm Sm S S Rb Rb S S Sm Sm S S Rb Rb S S Sm Sm S S Rb", "substrate_atoms": 28, "positions_from_the_learned_potential_A": [[2.17, 1.25, 7.36], [2.17, 3.75, 9.1], [0.0, 2.5, 11.21], [2.17, 1.25, 12.85], [2.17, 3.75, 14.5], [0.0, 2.5, 16.59], [2.17, 1.25, 18.33], [2.17, 3.75, 21.46], [-0.0, 2.5, 23.2], [2.17, 1.25, 25.29], [0.0, 0.0, 26.94], [4.33, 2.5, 28.61], [2.17, 1.22, 30.68], [0.0, 0.01, 32.46], [0.0, 5.0, 7.36], [0.01, 0.0, 9.1], [2.17, 6.26, 11.21], [-0.0, 5.0, 12.85], [-0.0, 7.5, 14.5], [2.17, 6.25, 16.59], [0.0, 5.0, 18.33], [4.33, 7.5, 21.46], [2.17, 6.25, 23.2], [-0.0, 5.0, 25.29], [2.17, 3.75, 26.94], [2.17, 6.26, 28.6], [0.0, 5.03, 30.66], [2.17, 3.74, 32.4], [0.01, 4.81, 56.64], [0.02, 2.37, 54.64], [2.18, 6.07, 54.7], [0.01, 7.38, 53.35], [2.18, 3.57, 53.28], [0.01, 4.88, 51.95], [2.18, 1.07, 51.95], [2.18, 6.1, 49.7], [0.01, 2.35, 49.7], [2.18, 3.6, 47.43], [0.02, 7.35, 47.43], [2.18, 1.1, 45.99], [0.02, 4.85, 45.99], [2.18, 6.1, 44.55], [0.01, 2.35, 44.55], [0.01, 7.35, 42.28], [2.18, 3.6, 42.28], [0.01, 4.84, 40.12], [2.18, 1.13, 40.11], [0.01, 2.32, 38.65], [2.18, 6.13, 38.73], [0.01, 7.33, 37.42], [2.18, 3.64, 37.37], [0.01, 4.89, 35.27]], "relaxed_positions_A": [[2.17, 1.25, 7.36], [2.17, 3.75, 9.1], [0.0, 2.5, 11.21], [2.17, 1.25, 12.85], [2.17, 3.75, 14.5], [0.0, 2.5, 16.59], [2.17, 1.25, 18.33], [2.17, 3.75, 21.46], [0.0, 2.5, 23.2], [2.17, 1.25, 25.29], [0.0, 0.0, 26.94], [4.33, 2.5, 28.61], [2.17, 1.24, 30.68], [0.0, 0.02, 32.45], [0.0, 5.0, 7.36], [0.01, 0.0, 9.1], [2.17, 6.26, 11.21], [0.0, 5.0, 12.85], [0.0, 7.5, 14.5], [2.17, 6.25, 16.59], [0.0, 5.0, 18.33], [4.33, 7.5, 21.46], [2.17, 6.25, 23.2], [0.0, 5.0, 25.29], [2.17, 3.75, 26.94], [2.17, 6.25, 28.61], [0.0, 5.04, 30.67], [2.17, 3.74, 32.4], [0.01, 4.81, 56.77], [0.01, 2.38, 54.76], [2.18, 6.08, 54.82], [0.01, 7.39, 53.48], [2.17, 3.57, 53.4], [0.01, 4.88, 52.07], [2.18, 1.08, 52.08], [2.18, 6.11, 49.83], [0.01, 2.36, 49.83], [2.18, 3.61, 47.56], [0.01, 7.36, 47.56], [2.18, 1.11, 46.12], [0.01, 4.86, 46.12], [2.18, 6.11, 44.67], [0.01, 2.36, 44.67], [0.01, 7.36, 42.4], [2.18, 3.61, 42.4], [0.01, 4.84, 40.17], [2.18, 1.13, 40.15], [0.01, 2.33, 38.68], [2.18, 6.13, 38.76], [0.01, 7.33, 37.36], [2.18, 3.64, 37.31], [0.01, 4.89, 35.32]], "largest_force_eV_per_A": 0.01}, "notes_on_the_results": {"warnings": ["Spin–orbit coupling may close or invert Bi₂GeTe₄'s gap, so its edges may be out by a few tenths of an eV.", "In the slab of RbSmS₂, the elements' potentials have shifted from the bulk's by amounts that differ by 0.48 eV, and their mean places its edges.", "RbSmS₂'s bare levels, and so the dipole, are those of its partly filled plane, and may be far from a real surface's. So may the line-up, where the crystals hardly bond.", "The comparison with measurements had no search of the whole zone, and took every spin–orbit shift from r²SCAN, so it doesn't test how the edges of Bi₂GeTe₄ are found here."], "why_null": "Values of valence_offset_eV, conduction_offset_eV, interface_dipole_eV and alignment that aren't known to be sound are left out."}, "run_times": ["structure search with the learned potential PET-MAD and D3 (52 atoms): 76 s on 16 vCPUs (AMD EPYC).", "r²SCAN+rVV10 potentials and edges of a bulk crystal in our DFT code, 2 runs (4 to 7 atoms): 7 to 11 s each on 16 vCPUs (AMD EPYC).", "HSE06 band edges of a bulk crystal in our DFT code (7 atoms): 14 s on 16 vCPUs (AMD EPYC).", "HSE06 band edges of a bulk crystal in our DFT code (4 atoms): 29 s on 16 vCPUs (AMD EPYC).", "r²SCAN+rVV10 relaxation of a slab in our DFT code, 3 runs (24 to 52 atoms): 37 to 308 s each on 16 vCPUs (Intel Xeon).", "r²SCAN+rVV10 single point of a slab in our DFT code, 3 runs (24 to 52 atoms): 19 to 283 s each on 16 vCPUs (AMD EPYC, Intel Xeon).", "HSE06 band edges of Bi₂GeTe₄, at listed points and over the zone, in our DFT code (7 atoms): 21 s on 16 vCPUs (Intel Xeon).", "HSE06 band edges of Bi₂GeTe₄ over the zone, without and with spin–orbit coupling, each started from r²SCAN, in our DFT code (7 atoms): 93 s on 16 vCPUs (Intel Xeon).", "HSE06 band edges of RbSmS₂, at listed points and over the zone, in our DFT code (4 atoms): 14 s on 16 vCPUs (AMD EPYC)."]}